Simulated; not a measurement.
{"formula": "BaRh4P2", "space_group": "P4_2/mnm", "property": "plasma frequency and Fermi velocity", "method": {"name": "r²SCAN", "program": "The DFT code and BoltzTraP2 26.3.1", "known_error": "In our tests on 28 metals, its plasma frequencies missed the measured ones by 13% in the median and were mostly too high, most of all in the magnets Fe and FeSn, at 1.7 and 2.6 times the measured."}, "notes": ["BoltzTraP2 interpolated the bands from 612 irreducible k-points. The sums over the Fermi surface are at 300 K, without spin–orbit coupling. The plasma frequency is Drude's, unscreened. All electrons are taken to have one mean free path λ, which isn't calculated. Correlations that make electrons heavier are left out."], "values": {"plasma_frequency_eV": 3.93, "rms_fermi_velocity_1e5_m_per_s": 4.23, "resistivity_times_mean_free_path_1e-16_ohm_m2": 14.0, "lowest_plasma_frequency_eV": 2.7, "highest_plasma_frequency_eV": 5.64, "resistivity_times_mean_free_path_along_best_axis_1e-16_ohm_m2": 6.93, "resistivity_times_mean_free_path_along_worst_axis_1e-16_ohm_m2": 28.6}, "structure": {"cell": {"a": 7.922, "c": 3.645}, "sites": [["Ba", "2a", 0, 0, 0], ["Rh", "8i", 0.1636, 0.583, 0], ["P", "4f", 0.2682, 0.2682, 0]], "relaxed_in": "r²SCAN", "starting_structure": "a guess, made by putting other elements into a known structure and scaling its cell"}, "ground_state": {"method": "r²SCAN", "program": "dft", "energy_above_hull_meV_per_atom": 177, "magnetic_order": "none"}, "notes_on_the_results": {"notes": ["The plasma frequency is 2.70 eV in the ab plane and 5.64 along c, with a root mean square of 3.93. On their own k-mesh, these sums have 0.54 states per eV and atom at the Fermi level.", "The resistivity times λ is 28.6 × 10⁻¹⁶ Ω m² in the ab plane and 6.93 along c, with a harmonic mean of 14.0."]}, "run_times": {"this_property": ["r²SCAN single point with band energies, 7 runs (14 atoms, 192 k-points): from 10 s (bands at 48 k-points) to 40 s (bands at 252 k-points) on 16 vCPUs, summing to 2.5 min.", "BoltzTraP2, band interpolation and Boltzmann transport, 4 runs (14 atoms, 8 bands): from 3 s (48 irreducible k-points) to 5 s (612 irreducible k-points) on 4 vCPUs (AMD EPYC), summing to 15 s.", "Together these used 42 vCPU-minutes."]}}